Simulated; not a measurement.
{"step": "AlF2* → AlF* + F*", "face": "Mo(321)", "method": "r²SCAN+rVV10 single points in two plane-wave PAW programs, our DFT code and VASP 6.6.1 (at 600 eV, mostly on its GW or hard potentials, with real-space projectors and from a rough start in RPBE), on a saddle and the minima on its two sides, as rev-vdW-DF2 made them from a learned potential's path. They share the slab of 66 atoms, the k-mesh and the smearing. Both values are without spin, so that they can be compared. rev-vdW-DF2 found no moment at the saddle, though r²SCAN may have a lower, magnetic state. The minima needn't be the lowest states of the reactants and products, and a star marks what is adsorbed. This tests the programs, and says nothing of the functional's own error.", "bonded": {"before": "Al to 6 Mo; F to 2 Mo", "top": "Al to 6 Mo; F to 2 Mo", "after": "Al to 5 Mo; F to 2 Mo"}, "top_above_the_minimum_before_it_eV": {"our DFT code": 0.047, "VASP": 0.051, "difference": "0.004 eV, of values near zero"}, "top_above_the_minimum_after_it_eV": {"our DFT code": 0.076, "VASP": 0.079, "difference": "0.003 eV, of values near zero"}, "run_times": ["r²SCAN+rVV10 single point on a slab in our DFT code, with a search for lower electronic states, 3 runs (69 atoms): 141 to 704 s each on 16 vCPUs (AMD EPYC, Intel Xeon)."]}